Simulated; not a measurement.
{"material": "amorphous Si₅₅Ta₂₅Sc₂₀ oxynitride with 29% N", "family": "silicate, aluminate and oxynitride glasses", "design": {"Al": 0, "Mg": 0, "Sr": 0, "La": 0, "Y": 0, "Sc": 20, "Ta": 25, "Ti": 0, "nitrogen": 29}, "nominal_atomic_percent": {"Si": 19.87, "Ta": 9.03, "Sc": 7.22, "O": 45.35, "N": 18.52}, "method": "One small cell of this glass, which a learned potential quenched from the melt. r²SCAN in the DFT code relaxed the atoms without spin, in a cell whose volume the potential had set, and HSE06 was run on the result. A gap lies between a cell's highest filled and lowest empty levels at Γ, so tail and defect states count. The formation energy is from the elements' crystals and O₂ and N₂ molecules, with no correction. The quench is many orders of magnitude faster than any real melt's, and the glass has no hydrogen or pores, so a deposited film may be denser or lighter. This composition may crystallise, unmix or lose nitrogen when it is really melted.", "check_against_measurements": "None of these values has been checked against measurements.", "atoms_in_the_cell": {"N": 15, "O": 36, "Sc": 6, "Si": 16, "Ta": 7}, "shows_crystalline_order": false, "formation_energy_ev_per_atom": -2.428, "r2scan_gap_ev": 2.092, "hse06_gap_ev": 2.998, "relaxation": {"converged": true, "steps": 8, "energy_change_ev": -0.303, "largest_force_left_ev_per_angstrom": 0.055}, "structure_from_the_learned_potential": {"cubic_cell_side_angstrom": 10.244, "positions_angstrom": {"N": [[8.193, 9.839, 3.017], [8.094, 9.372, 5.46], [9.781, 1.377, 4.48], [2.92, 7.314, 0.313], [6.14, 7.132, 6.687], [2.814, 8.597, 5.544], [0.148, 4.651, 8.811], [2.027, 0.478, 2.689], [6.487, 7.633, 3.468], [0.246, 8.394, 8.155], [9.944, 4.012, 4.74], [1.839, 5.201, 1.429], [5.584, 9.454, 5.14], [2.987, 2.661, 1.341], [8.339, 5.095, 6.877]], "O": [[10.034, 2.334, 7.159], [5.808, 4.384, 7.089], [7.037, 1.755, 8.284], [2.363, 10.081, 0.194], [1.955, 3.449, 7.136], [4.836, 1.798, 9.959], [9.768, 0.774, 1.208], [7.293, 2.596, 4.445], [7.391, 5.477, 2.121], [0.563, 6.396, 6.056], [2.311, 1.243, 5.515], [6.617, 5.33, 4.766], [3.592, 4.192, 9.335], [0.525, 2.897, 2.251], [7.19, 0.312, 0.644], [1.631, 7.537, 2.766], [7.737, 9.203, 8.471], [3.833, 6.081, 2.935], [2.623, 6.243, 7.781], [3.867, 5.505, 5.389], [5.577, 3.964, 0.87], [8.833, 6.328, 4.296], [5.241, 1.979, 5.728], [3.916, 8.877, 3.048], [3.023, 8.831, 8.204], [1.135, 2.166, 9.476], [0.318, 9.1, 4.537], [7.785, 4.487, 9.77], [5.373, 1.196, 3.053], [8.563, 6.77, 9.048], [8.002, 3.068, 1.819], [5.357, 10.014, 7.715], [9.036, 8.718, 0.414], [2.392, 3.919, 3.799], [4.746, 9.435, 0.045], [4.946, 3.697, 3.676]], "Sc": [[4.004, 0.159, 6.175], [4.066, 0.307, 1.872], [3.704, 4.626, 7.26], [7.033, 2.791, 6.657], [4.661, 7.543, 4.594], [1.957, 5.572, 9.645]], "Si": [[7.177, 4.264, 1.036], [1.935, 3.745, 2.197], [6.711, 5.597, 6.397], [0.711, 3.159, 8.281], [5.649, 2.31, 4.16], [9.55, 5.51, 5.544], [6.96, 9.124, 4.057], [9.065, 8.313, 9.055], [2.619, 6.638, 1.839], [8.536, 9.965, 1.342], [3.257, 8.81, 9.817], [8.802, 5.224, 8.666], [3.798, 4.77, 3.967], [7.357, 6.225, 3.575], [4.231, 3.232, 0.27], [9.251, 9.998, 4.394]], "Ta": [[9.061, 2.852, 3.454], [1.658, 7.76, 7.069], [1.349, 1.253, 0.999], [6.699, 8.907, 6.756], [6.11, 0.523, 9.365], [0.888, 2.431, 5.582], [2.068, 9.099, 3.741]]}}, "structure_relaxed_by_dft": {"cubic_cell_side_angstrom": 10.244, "positions_angstrom": {"N": [[8.169, 9.867, 2.998], [8.068, 9.416, 5.453], [9.827, 1.389, 4.494], [2.925, 7.337, 0.349], [6.149, 7.143, 6.676], [2.787, 8.609, 5.545], [0.139, 4.641, 8.831], [2.036, 0.444, 2.679], [6.498, 7.654, 3.5], [0.249, 8.376, 8.159], [9.921, 4.005, 4.719], [1.887, 5.181, 1.443], [5.544, 9.461, 5.131], [3.037, 2.638, 1.343], [8.339, 5.106, 6.868]], "O": [[10.087, 2.309, 7.166], [5.795, 4.418, 7.098], [7.046, 1.715, 8.215], [2.374, 10.09, 0.161], [1.96, 3.479, 7.122], [4.848, 1.851, 9.831], [9.785, 0.752, 1.203], [7.297, 2.609, 4.442], [7.394, 5.488, 2.126], [0.557, 6.383, 6.065], [2.294, 1.222, 5.573], [6.622, 5.33, 4.76], [3.578, 4.219, 9.349], [0.557, 2.887, 2.228], [7.216, 0.356, 0.594], [1.612, 7.491, 2.786], [7.739, 9.205, 8.471], [3.853, 6.081, 2.972], [2.589, 6.24, 7.832], [3.859, 5.493, 5.419], [5.58, 3.959, 0.876], [8.837, 6.36, 4.297], [5.237, 1.986, 5.709], [3.887, 8.846, 3.039], [3.02, 8.805, 8.209], [1.18, 2.185, 9.486], [0.257, 9.064, 4.468], [7.781, 4.493, 9.773], [5.391, 1.189, 3.051], [8.567, 6.767, 9.036], [7.992, 3.071, 1.831], [5.342, 9.985, 7.709], [9.03, 8.706, 0.421], [2.392, 3.903, 3.82], [4.753, 9.458, 0.024], [4.941, 3.69, 3.678]], "Sc": [[3.951, 0.061, 6.187], [4.06, 0.255, 1.937], [3.686, 4.687, 7.3], [6.931, 2.781, 6.63], [4.666, 7.571, 4.6], [1.935, 5.618, 9.689]], "Si": [[7.184, 4.263, 1.046], [1.98, 3.717, 2.197], [6.715, 5.601, 6.386], [0.738, 3.169, 8.299], [5.668, 2.314, 4.143], [9.545, 5.534, 5.528], [6.928, 9.159, 4.063], [9.054, 8.313, 9.061], [2.645, 6.627, 1.864], [8.532, 9.971, 1.323], [3.272, 8.803, 9.815], [8.806, 5.216, 8.667], [3.796, 4.769, 3.992], [7.361, 6.242, 3.574], [4.241, 3.24, 0.252], [9.232, 10.012, 4.379]], "Ta": [[9.088, 2.855, 3.442], [1.646, 7.754, 7.076], [1.366, 1.226, 1.001], [6.716, 8.912, 6.763], [6.105, 0.525, 9.337], [0.925, 2.444, 5.603], [2.027, 9.061, 3.736]]}}, "run_times": ["a learned potential's quench at 7 K/ps in LAMMPS, 4 melts to a run, 4 runs (399 to 401 atoms): 3,858 to 4,251 s each on 4 vCPUs (AMD EPYC).", "a learned potential's quench of 6 small cells in LAMMPS (80 atoms): 247 s on 4 vCPUs (AMD EPYC).", "r²SCAN relaxation, 6 runs (80 to 81 atoms): 57 to 161 s each on 16 vCPUs (AMD EPYC).", "r²SCAN single point, 6 runs (80 to 81 atoms): 6 to 12 s each on 16 vCPUs (AMD EPYC).", "HSE06 single point, 6 runs (80 to 81 atoms): 14 to 24 s each on 16 vCPUs (AMD EPYC)."]}